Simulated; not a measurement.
{"material": "amorphous As₂₇Ge₁₂Sb₅Se₅₆", "family": "chalcogenide glasses", "design": {"Ge": 12, "As": 27, "Sb": 5, "Si": 0, "Ga": 0, "chalcogens": {"Se": 100}}, "nominal_atomic_percent": {"As": 27, "Ge": 12, "Sb": 5, "Se": 56.0}, "method": "One small cell of this glass, which a learned potential quenched from the melt. r²SCAN-D3 in the DFT code relaxed the atoms without spin, in a cell whose volume the potential had set, and HSE06 was run on the result. A gap lies between a cell's highest filled and lowest empty levels at Γ. The gap without tail states leaves about four orbitals per hundred atoms out of each band. The formation energy is from the elements' crystals, with no correction. The quench is many orders of magnitude faster than any real melt's, and the glass has no hydrogen or pores, so a deposited film may be denser or lighter. This composition may crystallise or unmix when it is really melted. In tests r²SCAN-D3 lowered the potential's resting cells by 20 to 75 meV/atom, so the potential's structures are approximate.", "check_against_measurements": "None of these values has been checked against measurements.", "atoms_in_the_cell": {"As": 22, "Ge": 10, "Sb": 4, "Se": 46}, "shows_crystalline_order": false, "formation_energy_ev_per_atom": -0.08, "r2scan_gap_ev": 0.836, "r2scan_gap_without_tail_states_ev": 1.673, "hse06_gap_ev": 1.179, "hse06_gap_without_tail_states_ev": 2.17, "relaxation": {"converged": true, "steps": 28, "energy_change_ev": -1.857, "largest_force_left_ev_per_angstrom": 0.043}, "structure_from_the_learned_potential": {"cubic_cell_side_angstrom": 13.626, "positions_angstrom": {"As": [[2.457, 2.092, 8.134], [3.449, 8.76, 13.221], [12.891, 9.656, 8.312], [2.72, 10.623, 10.015], [8.579, 3.895, 11.707], [13.009, 5.334, 2.933], [12.489, 3.181, 1.705], [11.165, 0.965, 9.505], [5.38, 7.906, 6.136], [4.844, 10.179, 7.052], [4.624, 1.722, 13.125], [3.369, 3.784, 12.442], [1.27, 12.542, 9.321], [0.927, 6.399, 1.308], [1.843, 0.24, 11.379], [7.833, 8.107, 5.721], [9.906, 2.984, 8.706], [0.384, 4.964, 9.629], [5.161, 10.223, 0.815], [3.566, 13.382, 2.564], [13.138, 5.826, 12.958], [10.386, 11.704, 5.419]], "Ge": [[5.903, 1.417, 3.944], [0.51, 4.221, 6.334], [10.859, 9.291, 11.303], [11.187, 12.644, 12.789], [8.045, 4.552, 4.574], [12.879, 8.636, 6.01], [6.916, 12.062, 5.508], [7.955, 10.477, 12.893], [8.131, 0.066, 10.59], [5.456, 6.039, 11.836]], "Sb": [[8.087, 6.272, 7.705], [12.411, 11.746, 2.445], [1.996, 9.463, 3.084], [9.232, 2.043, 2.587]], "Se": [[10.261, 1.042, 11.805], [12.178, 11.308, 11.124], [6.892, 4.275, 6.574], [3.588, 1.488, 4.282], [1.496, 8.871, 8.872], [10.264, 3.816, 1.008], [7.091, 10.932, 7.596], [1.964, 5.332, 7.874], [4.74, 11.288, 4.908], [8.516, 11.419, 3.909], [1.03, 11.779, 3.767], [4.584, 4.35, 10.442], [4.653, 5.256, 0.28], [7.8, 6.187, 11.517], [1.247, 4.359, 4.078], [9.531, 13.136, 8.633], [11.498, 13.464, 4.189], [13.535, 3.438, 13.176], [1.194, 2.361, 10.224], [7.101, 8.792, 0.725], [3.008, 13.35, 7.915], [7.705, 2.558, 9.759], [11.03, 8.267, 13.318], [10.576, 4.452, 10.473], [1.443, 8.138, 5.282], [11.421, 6.769, 5.681], [7.106, 0.791, 5.883], [1.358, 6.224, 11.425], [9.479, 11.806, 0.592], [0.006, 8.6, 1.62], [11.632, 7.939, 9.467], [6.838, 3.38, 2.79], [5.904, 11.648, 12.652], [8.012, 6.781, 3.731], [2.66, 1.182, 0.8], [0.488, 1.902, 6.787], [11.402, 9.713, 4.43], [2.047, 10.541, 12.334], [4.193, 0.54, 11.068], [8.603, 9.866, 10.711], [4.677, 8.222, 11.251], [5.987, 13.462, 2.187], [12.924, 13.526, 0.523], [5.749, 7.164, 8.381], [10.067, 3.336, 4.648], [11.98, 4.976, 7.052]]}}, "structure_relaxed_by_dft": {"cubic_cell_side_angstrom": 13.626, "positions_angstrom": {"As": [[1.897, 2.146, 8.238], [3.576, 8.629, 13.13], [13.044, 9.853, 8.58], [2.851, 10.683, 10.11], [8.428, 4.004, 11.861], [12.441, 5.251, 2.93], [12.601, 2.956, 1.967], [11.348, 0.765, 9.327], [5.34, 7.601, 5.878], [4.78, 9.864, 6.674], [5.026, 1.981, 12.67], [3.48, 3.93, 12.362], [1.207, 12.498, 9.703], [0.389, 6.283, 1.31], [2.186, 0.184, 11.522], [7.791, 7.921, 5.51], [10.385, 3.03, 8.731], [13.463, 4.723, 9.813], [5.156, 10.037, 0.91], [3.978, 13.278, 2.03], [12.475, 5.628, 13.114], [10.69, 12.046, 5.489]], "Ge": [[5.979, 1.121, 3.989], [13.358, 4.567, 6.406], [10.757, 9.217, 11.368], [11.283, 12.644, 12.751], [8.215, 4.238, 4.647], [13.094, 8.844, 6.319], [7.012, 11.911, 5.601], [7.934, 10.589, 13.005], [8.268, 0.282, 10.654], [5.538, 6.179, 11.53]], "Sb": [[8.066, 6.352, 7.712], [12.601, 11.782, 2.19], [1.889, 9.256, 2.984], [9.401, 1.318, 2.941]], "Se": [[10.584, 1.04, 11.634], [12.371, 10.999, 11.527], [7.042, 4.194, 6.651], [3.643, 0.906, 4.107], [1.563, 8.879, 9.153], [10.364, 2.729, 1.022], [6.913, 10.682, 7.602], [0.867, 5.957, 7.914], [5.124, 10.988, 4.53], [8.825, 11.365, 4.156], [1.321, 11.782, 3.24], [4.302, 4.641, 10.21], [4.958, 5.393, 0.05], [7.866, 6.189, 11.123], [0.735, 4.762, 4.293], [9.395, 13.239, 8.549], [11.801, 0.041, 3.963], [0.133, 3.482, 13.596], [1.116, 2.153, 10.566], [7.287, 8.832, 0.807], [2.32, 13.45, 7.792], [8.098, 2.755, 9.835], [10.628, 7.946, 13.238], [10.993, 4.592, 10.443], [1.68, 8.518, 5.491], [11.322, 7.447, 5.531], [7.027, 0.631, 6.046], [0.363, 6.411, 11.43], [9.496, 12.038, 0.563], [13.352, 8.606, 1.748], [11.416, 8.236, 9.269], [6.93, 3.085, 2.965], [5.81, 11.636, 12.848], [8.339, 6.418, 3.723], [3.397, 1.614, 0.751], [13.371, 2.277, 7.101], [11.916, 10.173, 4.627], [2.319, 10.617, 12.485], [4.403, 0.608, 10.75], [8.629, 10.161, 10.813], [4.837, 8.438, 11.13], [6.424, 13.312, 2.17], [13.094, 13.55, 0.359], [5.647, 7.128, 8.23], [10.214, 2.932, 4.797], [11.126, 5.376, 6.669]]}}, "run_times": ["a learned potential's quench at 0.5 K/ps in LAMMPS, 4 melts to a run, 4 runs (400 atoms): 8,102 to 8,425 s each on 4 vCPUs (AMD EPYC).", "a learned potential's quench of 6 small cells in LAMMPS (82 atoms): 215 s on 4 vCPUs (AMD EPYC).", "r²SCAN-D3 relaxation, 6 runs (80 to 82 atoms): 113 to 805 s each on 16 vCPUs (AMD EPYC, Intel Xeon).", "r²SCAN-D3 single point, 6 runs (80 to 82 atoms): 13 to 31 s each on 16 vCPUs (AMD EPYC, Intel Xeon).", "HSE06 single point, 6 runs (80 to 82 atoms): 32 to 91 s each on 16 vCPUs (AMD EPYC, Intel Xeon)."]}